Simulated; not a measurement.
{"material": "Pm-3m SrTiO₃(110) on P6₃/mmc LiO(11-20)", "family": "junctions of semiconductors and insulators", "design": {"substrate": "LiO", "film": "SrTiO3", "fit": 1}, "method": "One abrupt interface between two stoichiometric slabs in vacuum, at 0 K, with the film strained to the substrate. Indices are on the axes of each space group's standard setting. Each crystal was relaxed beforehand in r²SCAN+rVV10 in VASP. The learned potential PET-MAD ranked its faces and endings, and with D3 chose the arrangement, and but for magnetic metals and some other magnets set the film's thinning and inner displacements and each slab's far face, which DFT holds as they are. r²SCAN+rVV10 in our DFT code (PAW, 480 eV, dipole correction) relaxed up to 6 Å on each side of the interface, and the same atoms of each slab alone, for up to three pairs of endings. The values are those of the pair with the highest work of separation less the cost of its two cuts, which is the potential's less what the bare slabs gain in DFT. Band edges are those of the unstrained bulk crystals in HSE06, plus any spin–orbit shift from r²SCAN in VASP, lined up by the atoms' potentials in each slab's middle, and followed to the interface along any field there.", "check_against_measurements": {"summary": "The valence offsets were compared with published measurements on 103 pairs, whatever face was measured, and the conduction offsets on 40, many of them derived from measured gaps. They were 0.91 and 0.93 eV off (root mean square). Half of the valence offsets were within 0.38 eV, but 19 missed by over 1 eV, and the worst by 3.9 eV. Sorted afterwards, those with a face that is said to be made neutral by a partly filled plane, or with a warning of a field, did no better than predicting no change, and those with a gap of over 6 eV were about 1.2 eV off. The work and the dipole are unchecked. About a fifth of the library was added after this comparison: most of its magnets, ordered alloys and semimetals, every crystal of over 24 atoms, and those with Pr, Nd or a noble gas.", "properties": {"valence offset": {"bar": "missed, with a mean error in a change of 0.92 eV, against a bar of 0.35 and 1.76 for predicting no change", "least_change_taken_as_resolved": "0.95 eV"}, "conduction offset": {"bar": "missed, with a mean error in a change of 0.70 eV, against a bar of 0.35 and 1.42 for predicting no change", "least_change_taken_as_resolved": "0.95 eV"}}}, "warnings": ["Nothing tests how far the two crystals would react in time, or whether this interface could be grown. Other faces, endings or oxygen contents can give very different values."], "caution": "Some of these results are doubtful; see the notes after them.", "substrate": {"formula": "LiO", "space_group": "P6_3/mmc", "lattice_lengths_A": [3.1, 3.1, 7.562], "face": "(11-20)", "cells_in_the_ending": 1, "outer_planes_before_relaxing": "Li₄O₄, Li₄O₄ at 1.6 Å", "on_the_relaxed_bare_face": "each element's outermost atom lies at a depth of 0.0 Å for Li and 0.1 Å for O", "hse06_gap_eV": 4.36, "r2scan_rvv10_gap_without_spin_orbit_coupling_eV": 2.72, "spin_orbit_coupling_included": false, "bare_ionisation_energy_eV": 6.09, "bare_electron_affinity_eV": 1.73}, "film": {"formula": "SrTiO3", "space_group": "Pm-3m", "lattice_lengths_A": [3.902, 3.902, 3.902], "face": "(110)", "cells_in_the_ending": 1, "outer_planes_before_relaxing": "O, SrTiO at 1.4 Å, O₂ at 2.8 Å (the cut goes through a plane of O₂, and leaves it partly filled, with O)", "on_the_relaxed_bare_face": "each element's outermost atom lies at a depth of 0.0 Å for O, 1.0 Å for Ti and 1.1 Å for Sr", "note": "The lattice lengths are the unstrained crystal's, and the bare levels the strained film's.", "hse06_gap_eV": 3.34, "r2scan_rvv10_gap_without_spin_orbit_coupling_eV": 2.27, "spin_orbit_coupling_included": true, "bare_ionisation_energy_eV": 7.48, "bare_electron_affinity_eV": 4.15}, "fit": "2 cells of SrTiO₃(110) on 1 of LiO(11-20), with [1-10] along [1-100], in 40.6 Å² and 158 atoms; the film is strained by −2.7% and −3.1% in the plane and +1.9% along its normal", "values": {"valence_offset_eV": 0.15, "conduction_offset_eV": -0.88, "work_of_separation_J_per_m2": 1.69, "shortest_distance_across_A": 1.74, "interface_dipole_eV": 1.54, "alignment": "between types I and II, as the two valence edges are nearly level"}, "standard_errors": {}, "definitions": {"valence_offset_eV": "The film's valence edge less the substrate's.", "conduction_offset_eV": "The film's conduction edge less the substrate's.", "work_of_separation_J_per_m2": "The energy to part the interface into two relaxed slabs, with the film still strained.", "shortest_distance_across_A": "The shortest distance between an atom of the substrate and one of the film.", "interface_dipole_eV": "How far joining raises the film's levels against the substrate's, from where a common vacuum level puts them."}, "search": ["the learned potential PET-MAD, with D3's dispersion, relaxed 32 placings, and has a work of separation of 1.87 J/m² for this one", "LiO ends, before relaxing and in one cell of its face, in Li₄O₄, Li₄O₄ at 1.6 Å", "SrTiO₃ ends, before relaxing and in one cell of its face, in O, SrTiO at 1.4 Å, O₂ at 2.8 Å (the cut goes through a plane of O₂, and leaves it partly filled, with O)"], "other_endings": [], "bonding": "shortest distance across 1.74 Å (O–Li, the film's atom first); contacts within 1.17 times their covalent radii and 0.7 Å of both atoms' shortest: O–Li 12.3 per nm² at 1.74–2.12 Å, Ti–O 2.5 per nm² at 2.12 Å, Sr–O 9.8 per nm² at 2.66–2.86 Å", "structure": {"cell_A": [[5.37, 0.0, 0.0], [0.0, 7.562, 0.0], [0.0, 0.0, 50.4]], "symbols": "Li Li Li Li O O O O Li Li Li Li O O O O Li Li Li Li O O O O Li Li Li Li O O O O Li Li Li Li O O O O Li Li Li Li O O O O Li Li Li Li O O O O Li Li Li Li O O O O Li Li Li Li O O O O Li Li Li Li O O O O Li Li Li Li O O O O O Sr Ti O O O Sr Ti O O O Sr Ti O O O Sr Ti O O O Sr Ti O O O Sr Ti O O O Sr Ti O O O Sr Ti O O O Sr Ti O O O Sr Ti O O O Sr Ti O O O Sr Ti O O O Sr Ti O O O Sr Ti O O", "substrate_atoms": 88, "positions_from_the_learned_potential_A": [[5.37, 0.0, 7.44], [0.0, 3.78, 7.44], [3.24, 1.89, 7.23], [2.14, 5.67, 7.23], [3.8, 4.91, 7.28], [1.58, 2.65, 7.28], [1.58, 1.13, 7.28], [3.8, 6.43, 7.27], [2.68, 0.0, 8.75], [2.69, 3.78, 8.75], [0.82, 1.89, 8.82], [4.56, 5.67, 8.82], [1.01, 4.91, 8.72], [4.37, 2.65, 8.72], [4.36, 1.13, 8.72], [1.01, 6.43, 8.72], [5.37, 0.0, 10.38], [5.37, 3.78, 10.38], [3.54, 1.89, 10.32], [1.83, 5.67, 10.32], [3.62, 4.91, 10.34], [1.76, 2.66, 10.34], [1.76, 1.13, 10.34], [3.62, 6.44, 10.34], [2.69, 0.0, 11.87], [2.69, 3.78, 11.87], [0.9, 1.89, 11.87], [4.48, 5.67, 11.87], [0.9, 4.9, 11.87], [4.48, 2.66, 11.87], [4.48, 1.12, 11.87], [0.9, 6.44, 11.87], [5.37, 0.0, 13.42], [5.37, 3.78, 13.42], [3.58, 1.89, 13.42], [1.79, 5.67, 13.42], [3.58, 4.9, 13.42], [1.79, 2.66, 13.42], [1.79, 1.12, 13.42], [3.58, 6.44, 13.42], [2.69, 0.0, 14.97], [2.69, 3.78, 14.97], [0.9, 1.89, 14.97], [4.48, 5.67, 14.97], [0.9, 4.9, 14.97], [4.48, 2.66, 14.97], [4.48, 1.12, 14.97], [0.9, 6.44, 14.97], [5.37, 0.0, 16.52], [5.37, 3.78, 16.52], [3.58, 1.89, 16.52], [1.79, 5.67, 16.52], [3.58, 4.9, 16.52], [1.79, 2.66, 16.52], [1.79, 1.12, 16.52], [3.58, 6.44, 16.52], [2.69, 0.0, 18.07], [2.69, 3.78, 18.07], [0.9, 1.89, 18.07], [4.48, 5.67, 18.07], [0.9, 4.9, 18.07], [4.48, 2.66, 18.07], [4.48, 1.12, 18.07], [0.9, 6.44, 18.07], [5.35, 7.54, 19.64], [0.01, 3.8, 19.61], [3.56, 1.9, 19.56], [1.84, 5.66, 19.57], [3.64, 4.89, 19.65], [1.76, 2.65, 19.63], [1.74, 1.13, 19.61], [3.63, 6.42, 19.71], [2.56, 0.09, 21.0], [2.66, 3.75, 21.05], [0.77, 1.89, 21.2], [4.65, 5.61, 21.27], [1.03, 4.89, 21.11], [4.37, 2.61, 21.14], [4.35, 1.08, 21.13], [1.01, 6.42, 21.13], [5.26, 0.26, 23.06], [5.18, 3.45, 23.0], [3.27, 1.86, 22.49], [2.06, 5.66, 22.5], [3.8, 4.9, 22.78], [1.6, 2.61, 22.78], [1.62, 1.08, 22.74], [4.17, 6.13, 23.57], [1.6, 5.75, 43.17], [2.68, 3.86, 42.02], [0.18, 5.75, 42.16], [5.1, 3.86, 42.36], [3.85, 5.75, 40.74], [1.12, 5.75, 40.59], [5.31, 3.86, 39.23], [2.66, 5.75, 39.29], [2.57, 3.86, 39.28], [1.25, 5.75, 37.87], [3.94, 5.75, 37.87], [2.6, 3.86, 36.46], [5.28, 5.75, 36.46], [5.28, 3.86, 36.46], [3.94, 5.75, 35.06], [1.25, 5.75, 35.06], [5.28, 3.86, 33.65], [2.6, 5.75, 33.65], [2.6, 3.86, 33.65], [1.25, 5.75, 32.24], [3.94, 5.75, 32.24], [2.6, 3.86, 30.84], [5.28, 5.75, 30.84], [5.28, 3.86, 30.84], [3.98, 5.78, 29.4], [1.3, 5.78, 29.51], [5.28, 3.92, 28.13], [2.61, 5.73, 27.95], [2.61, 3.85, 28.19], [1.11, 5.64, 26.82], [3.81, 5.66, 26.51], [2.71, 3.87, 24.96], [0.09, 5.75, 25.19], [5.34, 3.86, 25.04], [1.5, 5.82, 24.15], [1.6, 1.97, 43.17], [2.68, 0.08, 42.02], [0.18, 1.97, 42.16], [5.1, 0.08, 42.36], [3.85, 1.97, 40.74], [1.12, 1.97, 40.59], [5.31, 0.08, 39.23], [2.66, 1.97, 39.29], [2.57, 0.08, 39.28], [1.25, 1.97, 37.87], [3.94, 1.97, 37.87], [2.6, 0.08, 36.46], [5.28, 1.97, 36.46], [5.28, 0.08, 36.46], [3.94, 1.97, 35.06], [1.25, 1.97, 35.06], [5.28, 0.08, 33.65], [2.6, 1.97, 33.65], [2.6, 0.08, 33.65], [1.25, 1.97, 32.24], [3.94, 1.97, 32.24], [2.6, 0.08, 30.84], [5.28, 1.97, 30.84], [5.28, 0.08, 30.84], [3.87, 1.92, 29.51], [1.18, 1.93, 29.33], [5.28, 0.01, 28.09], [2.58, 1.98, 28.05], [2.6, 0.09, 27.92], [1.58, 2.09, 26.37], [4.18, 2.06, 26.84], [2.7, 0.09, 25.17], [5.27, 1.99, 25.43], [0.04, 0.09, 25.39], [4.18, 1.84, 23.97]], "relaxed_positions_A": [[5.37, 0.0, 7.44], [0.0, 3.78, 7.44], [3.24, 1.89, 7.23], [2.14, 5.67, 7.23], [3.8, 4.91, 7.28], [1.58, 2.65, 7.28], [1.58, 1.13, 7.28], [3.8, 6.43, 7.27], [2.68, 0.0, 8.75], [2.69, 3.78, 8.75], [0.82, 1.89, 8.82], [4.56, 5.67, 8.82], [1.01, 4.91, 8.72], [4.37, 2.65, 8.72], [4.36, 1.13, 8.72], [1.01, 6.43, 8.72], [5.37, 0.0, 10.38], [5.37, 3.78, 10.38], [3.54, 1.89, 10.32], [1.83, 5.67, 10.32], [3.62, 4.91, 10.34], [1.76, 2.66, 10.34], [1.76, 1.13, 10.34], [3.62, 6.44, 10.34], [2.69, 0.0, 11.87], [2.69, 3.78, 11.87], [0.9, 1.89, 11.87], [4.48, 5.67, 11.87], [0.9, 4.9, 11.87], [4.48, 2.66, 11.87], [4.48, 1.12, 11.87], [0.9, 6.44, 11.87], [5.37, 0.0, 13.42], [5.37, 3.78, 13.42], [3.58, 1.89, 13.42], [1.79, 5.67, 13.42], [3.58, 4.9, 13.42], [1.79, 2.66, 13.42], [1.79, 1.12, 13.42], [3.58, 6.44, 13.42], [2.69, 0.0, 14.97], [2.69, 3.78, 14.97], [0.9, 1.89, 14.97], [4.48, 5.67, 14.97], [0.9, 4.9, 14.97], [4.48, 2.66, 14.97], [4.48, 1.12, 14.97], [0.9, 6.44, 14.97], [5.37, 0.0, 16.52], [5.37, 3.78, 16.52], [3.58, 1.89, 16.52], [1.79, 5.67, 16.52], [3.58, 4.9, 16.52], [1.79, 2.66, 16.52], [1.79, 1.12, 16.52], [3.58, 6.44, 16.52], [2.69, 0.0, 18.07], [2.69, 3.78, 18.07], [0.9, 1.89, 18.07], [4.48, 5.67, 18.07], [0.9, 4.9, 18.07], [4.48, 2.66, 18.07], [4.48, 1.12, 18.07], [0.9, 6.44, 18.07], [5.36, 7.54, 19.66], [0.01, 3.79, 19.65], [3.55, 1.89, 19.57], [1.84, 5.66, 19.58], [3.64, 4.89, 19.65], [1.75, 2.66, 19.63], [1.74, 1.13, 19.61], [3.63, 6.42, 19.72], [2.56, 0.09, 21.02], [2.65, 3.74, 21.09], [0.77, 1.89, 21.22], [4.65, 5.62, 21.3], [1.02, 4.9, 21.12], [4.37, 2.61, 21.14], [4.35, 1.08, 21.13], [1.01, 6.42, 21.14], [5.26, 0.27, 23.12], [5.18, 3.45, 23.04], [3.28, 1.86, 22.52], [2.04, 5.65, 22.53], [3.78, 4.9, 22.8], [1.61, 2.62, 22.78], [1.62, 1.09, 22.76], [4.18, 6.11, 23.59], [1.62, 5.75, 43.21], [2.69, 3.86, 42.07], [0.2, 5.75, 42.2], [5.11, 3.86, 42.4], [3.87, 5.75, 40.79], [1.14, 5.74, 40.64], [5.32, 3.85, 39.28], [2.68, 5.75, 39.33], [2.59, 3.86, 39.33], [1.27, 5.74, 37.91], [3.95, 5.74, 37.91], [2.61, 3.85, 36.51], [5.3, 5.74, 36.51], [5.3, 3.85, 36.51], [3.95, 5.74, 35.1], [1.27, 5.74, 35.1], [5.3, 3.85, 33.69], [2.61, 5.74, 33.69], [2.61, 3.85, 33.69], [1.27, 5.74, 32.29], [3.95, 5.74, 32.29], [2.61, 3.85, 30.88], [5.3, 5.74, 30.88], [5.3, 3.85, 30.88], [3.99, 5.78, 29.44], [1.32, 5.78, 29.55], [5.3, 3.92, 28.17], [2.63, 5.73, 28.0], [2.63, 3.84, 28.2], [1.12, 5.64, 26.86], [3.83, 5.67, 26.55], [2.73, 3.87, 25.01], [0.1, 5.75, 25.23], [5.35, 3.86, 25.08], [1.53, 5.82, 24.19], [1.62, 1.96, 43.21], [2.69, 0.08, 42.07], [0.2, 1.97, 42.2], [5.11, 0.08, 42.4], [3.87, 1.97, 40.79], [1.14, 1.96, 40.64], [5.32, 0.07, 39.28], [2.68, 1.96, 39.33], [2.59, 0.07, 39.33], [1.27, 1.96, 37.91], [3.95, 1.96, 37.91], [2.61, 0.07, 36.51], [5.3, 1.96, 36.51], [5.3, 0.07, 36.51], [3.95, 1.96, 35.1], [1.27, 1.96, 35.1], [5.3, 0.07, 33.69], [2.61, 1.96, 33.69], [2.61, 0.07, 33.69], [1.27, 1.96, 32.29], [3.95, 1.96, 32.29], [2.61, 0.07, 30.88], [5.3, 1.96, 30.88], [5.3, 0.07, 30.88], [3.88, 1.92, 29.55], [1.19, 1.93, 29.37], [5.3, 0.01, 28.13], [2.61, 1.98, 28.09], [2.61, 0.09, 27.96], [1.6, 2.08, 26.39], [4.2, 2.05, 26.88], [2.71, 0.09, 25.21], [5.29, 1.99, 25.46], [0.05, 0.09, 25.41], [4.2, 1.84, 24.0]], "largest_force_eV_per_A": 0.048}, "notes_on_the_results": {"warnings": ["In the slab of SrTiO₃, the elements' potentials have shifted from the bulk's by amounts that differ by 0.32 eV, and their mean places its edges.", "SrTiO₃'s bare levels, and so the dipole, are those of its partly filled plane, and may be far from a real surface's. So may the line-up, where the crystals hardly bond.", "The joined cell has rearranged, moving an atom of O in SrTiO₃ by 2.5 Å, and another search could end elsewhere."]}, "run_times": ["structure search with the learned potential PET-MAD and D3 (158 atoms): 620 s on 16 vCPUs (AMD EPYC).", "r²SCAN+rVV10 potentials and edges of a bulk crystal in our DFT code, 2 runs (5 to 8 atoms): 4 s each on 16 vCPUs (AMD EPYC).", "HSE06 band edges of a bulk crystal in our DFT code, 2 runs (5 to 8 atoms): 3 to 5 s each on 16 vCPUs (AMD EPYC, Intel Xeon).", "r²SCAN+rVV10 relaxation of a slab in our DFT code, 3 runs (70 to 158 atoms): 57 to 400 s each on 16 vCPUs (Intel Xeon).", "r²SCAN+rVV10 single point of a slab in our DFT code, 3 runs (70 to 158 atoms): 24 to 124 s each on 16 vCPUs (AMD EPYC, Intel Xeon)."]}